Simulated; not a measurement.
{"material": "Fm-3m TaC(100) on P2₁2₁2₁ BeO₂H₂(001)", "family": "metals on semiconductors and insulators", "design": {"substrate": "BeO2H2", "film": "TaC", "fit": 1}, "method": "One abrupt interface between two stoichiometric slabs in vacuum, at 0 K, with the film strained to the substrate. Indices are on the axes of each space group's standard setting. Each crystal was relaxed beforehand in r²SCAN+rVV10 in VASP. The learned potential PET-MAD ranked its faces and endings, and with D3 chose the arrangement, and but for magnetic metals and some other magnets set the film's thinning and inner displacements and each slab's far face, which DFT holds as they are. r²SCAN+rVV10 in our DFT code (PAW, 480 eV, dipole correction) relaxed up to 6 Å on each side of the interface, and the same atoms of each slab alone, for up to three pairs of endings. The values are those of the pair with the highest work of separation less the cost of its two cuts, which is the potential's less what the bare slabs gain in DFT. Band edges are those of the unstrained bulk crystals in HSE06, plus any spin–orbit shift from r²SCAN in VASP, lined up by the atoms' potentials in each slab's middle, and followed to the interface along any field there.", "check_against_measurements": {"summary": "The barriers were compared with published measurements on 249 pairs, whatever face was measured and with a pair's two barriers related by its measured gap, and were 0.45 eV off for electrons and 0.53 for holes (root mean square), with the largest misses on wide gaps. Their differences between two substrates under one metal beat predicting none, though for electrons only narrowly without the gaps of over 5 eV, but those between two metals on one substrate didn't: they were 0.44 eV off against 0.38, though 70% of those measured at 0.2 eV or more had the right sign. The works were compared with those of 62 pairs, mostly from liquid drops on ceramics or glass and then raised by 28% (the median by which the solid metals' calculated surface energies exceed their liquids' measured surface tensions), and were 0.76 J/m² too high on average, most of all on nitrides, SiC and diamond, and their differences were worse than predicting none (1.04 against 0.54 J/m²). The dipole is unchecked. Where two metals' barriers were calculated to differ by 0.65 eV or more, the measured difference was typically a third of that, so a ranking of metals is the calculation's, and may not hold in real contacts. The 25 electron barriers that were calculated at 0.6 eV or less, with 1.5 eV or more for holes, were 0.5 eV too low on average. About a fifth of the library was added after this comparison: most of its magnets, ordered alloys and semimetals, every crystal of over 24 atoms, and those with Pr, Nd or a noble gas. Eleven electron barriers with those metals, seven of them Cr's, were then 0.77 eV off, or 0.43 without Cr on BN, which was 2.2 eV too low. Three more were stopped unfinished.", "properties": {"electron barrier": {"bar": "missed, with an error in a change of substrate of 0.63 eV, against a bar of 0.40 and 1.31 for predicting no change", "least_change_taken_as_resolved": "0.65 eV"}, "hole barrier": {"bar": "missed, with an error in a change of substrate of 0.80 eV, against a bar of 0.40 and 1.71 for predicting no change", "least_change_taken_as_resolved": "0.8 eV"}}, "failed": {"a barrier's change between two metals on one substrate": "an error of 0.44 eV, against a bar of 0.40 and 0.38 for predicting no change", "work of separation": "an error in a change of 1.04 J/m², against a bar of 0.45 and 0.54 for predicting no change"}}, "warnings": ["Nothing tests how far the two crystals would react in time, or whether this interface could be grown. Other faces, endings or oxygen contents can give very different values."], "caution": "Some of these results are doubtful; see the notes after them.", "substrate": {"formula": "BeO2H2", "space_group": "P2_12_12_1", "lattice_lengths_A": [4.432, 4.564, 6.957], "face": "(001)", "cells_in_the_ending": 1, "outer_planes_before_relaxing": "OH, Be at 0.5 Å, OH at 1.2 Å, OH at 1.6 Å", "on_the_relaxed_bare_face": "each element's outermost atom lies at a depth of 0.0 Å for H, 0.3 Å for O and 1.1 Å for Be", "hse06_gap_eV": 7.6, "r2scan_rvv10_gap_without_spin_orbit_coupling_eV": 6.24, "spin_orbit_coupling_included": false, "bare_ionisation_energy_eV": 8.68, "bare_electron_affinity_eV": 1.08}, "film": {"formula": "TaC", "space_group": "Fm-3m", "lattice_lengths_A": [4.455, 4.455, 4.455], "face": "(100)", "cells_in_the_ending": 1, "outer_planes_before_relaxing": "TaC, TaC at 2.2 Å", "on_the_relaxed_bare_face": "each element's outermost atom lies at a depth of 0.0 Å for C and 0.2 Å for Ta", "note": "The lattice lengths are the unstrained crystal's, and the bare levels the strained film's.", "bare_work_function_eV": 3.62}, "fit": "2 cells of TaC(100) on 1 of BeO₂H₂(001), with [010] along [100], in 20.2 Å² and 74 atoms; the film is strained by +2.5% and −0.5% in the plane and +0.0% along its normal", "values": {"electron_barrier_eV": 1.57, "hole_barrier_eV": 6.03, "work_of_separation_J_per_m2": 0.86, "shortest_distance_across_A": 2.28, "interface_dipole_eV": 0.97}, "standard_errors": {}, "definitions": {"electron_barrier_eV": "The substrate's conduction edge less the Fermi level.", "hole_barrier_eV": "The Fermi level less the substrate's valence edge.", "work_of_separation_J_per_m2": "The energy to part the interface into two relaxed slabs, with the film still strained.", "shortest_distance_across_A": "The shortest distance between an atom of the substrate and one of the film.", "interface_dipole_eV": "How far joining raises the film's levels against the substrate's, from where a common vacuum level puts them."}, "search": ["the learned potential PET-MAD, with D3's dispersion, relaxed 32 placings of 2 pairs of endings, and has a work of separation of 0.90 J/m² for this one", "BeO₂H₂ ends, before relaxing and in one cell of its face, in OH, Be at 0.5 Å, OH at 1.2 Å, OH at 1.6 Å", "TaC ends, before relaxing and in one cell of its face, in TaC, TaC at 2.2 Å"], "other_endings": ["in the same DFT with BeO₂H₂ ending in H, O at 0.4 Å, Be at 1.1 Å, OH at 1.6 Å (the cut goes through a plane of O₂H, and leaves it partly filled, with O), which ranks 0.09 J/m² behind: electron barrier 1.67 eV, hole barrier 5.94 eV, dipole +1.18 eV and work of separation 0.82 J/m², with a bare ionisation energy of 8.38 eV for BeO₂H₂ and Ta–O nearest across (its joined cell's furthest atom, of H, moved 0.59 Å)"], "bonding": "shortest distance across 2.28 Å (Ta–O, the film's atom first); contacts within 1.17 times their covalent radii and 0.7 Å of both atoms' shortest: Ta–O 4.9 per nm² at 2.28 Å", "structure": {"cell_A": [[4.432, 0.0, 0.0], [0.0, 4.564, 0.0], [0.0, 0.0, 44.8]], "symbols": "O H Be H O O H Be H O O H Be H O O H Be H O O H Be H O O H Be H O O H Be H O O H Be H O O H Be H O O H Be H O Ta C Ta C Ta C Ta C Ta C Ta C Ta C Ta C Ta C Ta C Ta C Ta C", "substrate_atoms": 50, "positions_from_the_learned_potential_A": [[3.87, 1.79, 7.57], [3.65, 2.68, 7.28], [2.77, 1.13, 8.37], [0.73, 1.94, 8.4], [2.97, 4.24, 8.84], [1.57, 1.91, 8.97], [3.91, 4.07, 9.05], [2.07, 3.24, 9.75], [0.98, 0.48, 10.14], [0.82, 4.1, 10.31], [3.03, 2.74, 10.98], [3.23, 1.8, 11.12], [4.27, 3.65, 11.52], [1.63, 2.61, 12.13], [3.69, 0.41, 12.24], [0.74, 2.69, 12.53], [2.8, 0.33, 12.64], [0.16, 1.37, 13.24], [1.19, 4.07, 13.63], [1.4, 0.45, 13.79], [3.61, 1.83, 14.46], [3.41, 2.77, 14.61], [2.37, 0.92, 15.0], [0.58, 1.95, 15.61], [2.96, 4.15, 15.72], [1.48, 1.87, 16.01], [3.85, 4.23, 16.12], [2.06, 3.2, 16.72], [1.02, 0.49, 17.11], [0.82, 4.11, 17.26], [3.04, 2.74, 17.94], [3.24, 1.79, 18.09], [4.27, 3.65, 18.48], [1.63, 2.61, 19.09], [3.69, 0.41, 19.2], [0.74, 2.69, 19.49], [2.8, 0.33, 19.59], [0.16, 1.36, 20.17], [1.2, 4.08, 20.57], [1.39, 0.46, 20.76], [3.62, 1.81, 21.45], [3.42, 2.76, 21.54], [2.36, 0.95, 21.96], [0.5, 1.87, 22.54], [2.86, 4.18, 22.75], [1.42, 1.94, 22.89], [3.67, 4.25, 23.32], [1.71, 3.37, 23.42], [0.87, 0.54, 24.13], [0.62, 4.16, 24.17], [0.56, 1.69, 37.3], [2.78, 1.69, 37.52], [0.56, 3.97, 35.18], [0.56, 1.69, 35.25], [0.56, 1.69, 33.01], [2.78, 1.69, 33.01], [0.56, 3.99, 30.75], [0.56, 1.7, 30.81], [0.56, 1.69, 28.62], [0.56, 3.97, 28.55], [0.55, 3.96, 26.42], [0.56, 1.7, 26.26], [2.78, 3.97, 37.3], [0.56, 3.97, 37.52], [2.77, 1.69, 35.18], [2.77, 3.97, 35.25], [2.78, 3.97, 33.01], [0.56, 3.97, 33.01], [2.77, 1.68, 30.77], [2.77, 3.96, 30.81], [2.77, 3.97, 28.61], [2.77, 1.69, 28.56], [2.78, 1.69, 26.52], [2.78, 3.97, 26.27]], "relaxed_positions_A": [[3.87, 1.79, 7.57], [3.65, 2.68, 7.28], [2.77, 1.13, 8.37], [0.73, 1.94, 8.4], [2.97, 4.24, 8.84], [1.57, 1.91, 8.97], [3.91, 4.07, 9.05], [2.07, 3.24, 9.75], [0.98, 0.48, 10.14], [0.82, 4.1, 10.31], [3.03, 2.74, 10.98], [3.23, 1.8, 11.12], [4.27, 3.65, 11.52], [1.63, 2.61, 12.13], [3.69, 0.41, 12.24], [0.74, 2.69, 12.53], [2.8, 0.33, 12.64], [0.16, 1.37, 13.24], [1.19, 4.07, 13.63], [1.4, 0.45, 13.79], [3.61, 1.83, 14.46], [3.41, 2.77, 14.61], [2.37, 0.92, 15.0], [0.58, 1.95, 15.61], [2.96, 4.15, 15.72], [1.48, 1.87, 16.01], [3.85, 4.23, 16.12], [2.06, 3.2, 16.72], [1.02, 0.49, 17.11], [0.82, 4.11, 17.26], [3.04, 2.74, 17.94], [3.24, 1.79, 18.09], [4.27, 3.65, 18.48], [1.63, 2.61, 19.09], [3.69, 0.41, 19.2], [0.74, 2.69, 19.49], [2.8, 0.33, 19.59], [0.16, 1.36, 20.2], [1.21, 4.09, 20.58], [1.41, 0.47, 20.73], [3.62, 1.81, 21.44], [3.43, 2.75, 21.6], [2.37, 0.93, 21.97], [0.55, 1.85, 22.6], [2.87, 4.15, 22.72], [1.47, 1.92, 22.92], [3.72, 4.21, 23.26], [1.77, 3.34, 23.48], [0.83, 0.5, 24.11], [0.59, 4.12, 24.07], [0.48, 1.61, 37.23], [2.7, 1.61, 37.44], [0.48, 3.89, 35.1], [0.48, 1.61, 35.18], [0.48, 1.61, 32.93], [2.7, 1.61, 32.93], [0.48, 3.89, 30.67], [0.48, 1.61, 30.72], [0.48, 1.61, 28.51], [0.48, 3.88, 28.48], [0.47, 3.88, 26.34], [0.48, 1.61, 26.22], [2.7, 3.89, 37.23], [0.48, 3.89, 37.44], [2.7, 1.61, 35.1], [2.69, 3.89, 35.18], [2.7, 3.89, 32.93], [0.48, 3.89, 32.93], [2.7, 1.6, 30.67], [2.7, 3.89, 30.72], [2.69, 3.88, 28.51], [2.7, 1.6, 28.46], [2.7, 1.6, 26.41], [2.7, 3.88, 26.2]], "largest_force_eV_per_A": 0.105}, "notes_on_the_results": {"known_limit": "Against measurements of liquid metals on crystals with a gap, this method's works of separation did worse than predicting no change. They are those of ideal, clean faces, and can be many times the measured ones, above all on diamond, SiC and nitrides. "}, "run_times": ["structure search with the learned potential PET-MAD and D3 (74 atoms): 258 s on 16 vCPUs (AMD EPYC).", "r²SCAN+rVV10 potentials and edges of a bulk crystal in our DFT code (20 atoms): 7 s on 16 vCPUs (AMD EPYC).", "HSE06 band edges of a bulk crystal in our DFT code (20 atoms): 13 s on 16 vCPUs (Intel Xeon).", "r²SCAN+rVV10 relaxation of a slab in our DFT code, 5 runs (24 to 74 atoms): 28 to 234 s each on 16 vCPUs (Intel Xeon).", "r²SCAN+rVV10 single point of a slab in our DFT code, 5 runs (24 to 74 atoms): 20 to 101 s each on 16 vCPUs (AMD EPYC, Intel Xeon)."]}